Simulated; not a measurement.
{"title": "Ordered monolayers of R–PO(OH)₂ (R = octyl) on bare Mo(110)", "method": "Plane-wave PAW DFT in VASP 6.6.1, at 0 K with no vibrations. rev-vdW-DF2 relaxed the structures, and r²SCAN+rVV10, optB88-vdW and BEEF-vdW are single points on those. The three vdW-DFs use VASP's recommended PAW datasets at 500 eV, and r²SCAN+rVV10 harder ones at 600 eV. The single points have real-space projectors, a dipole correction and on a metal a finer mesh of k-points than the relaxations. Smearing is Gaussian, of 0.15 eV on a metal and otherwise 0.03, and energies are extrapolated to none. At each density, rigid molecules with extended chains were packed from random starts, the learned potential PET-MAD-S with D3 relaxed and varied the best of those, and DFT relaxed the lowest few. The free molecule is the lowest of up to four conformers, with its chain extended. A second search on the potential began from the lowest arrangements of the heads and their protons that it had found with ethyl tails.", "known_errors": "This kind of calculation missed our marks against measured monolayers, each of which was compared at its measured density, or else at the one with the lowest energy per molecule. For 33 layers the change of work function was off by 0.5 to 0.6 eV (69 to 87%, by the functional), mostly too negative, which is about as poor as guessing one value. Only 8 of those were measured from a clean face, and there rev-vdW-DF2 was off by 0.4 eV (56%). The tilts of 22 were off by 23° (109%), mostly too large. The thicknesses of 13 were off by 18%, and the densities of 18 by 19%, both mostly too small. The energies are unchecked. A second, harder search of 55 random layers found a packing over 0.1 eV lower for 3 of them, by up to 0.3 eV (16%). It moved their changes of work function, which depend strongly on the packing, by about 0.14 eV (12%) on average, and by up to 1.6 eV. Finer k-points moved 16 layers' energies by at most 0.02 eV (0.3% on average). The layer is a perfect crystal with at most three molecules in its cell, on a flat face. So small a cell can space the heads unevenly, which overstates a layer's crowding. A real layer has disordered chains, domains and pinholes, and may rebuild the face, as thiolates do on Cu, Ag and Au by binding adatoms. The search started from the stated form of the head, with acidic protons free to move, so another form may be lower. No barrier to forming the layer, or to its falling apart, was calculated. The energies leave out the entropy that a gas loses on binding, and any solvent, so they don't by themselves say which density forms. ", "face": {"name": "bare Mo(110)", "made": "The slab was cut from the bulk crystal, with 4 atomic layers. The lowest 2 are held at the bulk's places. It keeps the lattice constants of r²SCAN+rVV10, and was relaxed again in each layer's own cell."}, "molecule": {"formula": "C₈H₁₉O₃P", "smiles": "OP(=O)(O)CCCCCCCC", "R": "octyl"}, "equation": "R–PO(OH)₂ → RPO₃H* + ½ H₂", "notation": "* marks what is on the face, and a negative energy is downhill from the clean face and the gas. A tilt is from the face's normal, and the thickness runs from the clean face's highest atom to each molecule's highest, both other than H, and is averaged over the cell's molecules. The change of work function is that of the vacuum level over the face, against that under the slab.", "layers": [{"molecules_per_nm²": 4.77, "area_per_molecule_Å²": 21.0, "molecules_in_the_cell": 1, "k_points": "9×10", "energy_of_the_equation_per_molecule_eV": {"rev-vdW-DF2": -3.43, "r²SCAN+rVV10": -3.69, "optB88-vdW": -3.8, "BEEF-vdW": -2.76}, "energy_per_area_in_rev-vdW-DF2_eV_per_nm²": -16.3, "change_of_work_function_eV": {"rev-vdW-DF2": -2.76, "r²SCAN+rVV10": -2.83, "optB88-vdW": -2.73, "BEEF-vdW": -2.58}, "work_function_of_the_clean_slab_eV": {"rev-vdW-DF2": 4.83, "r²SCAN+rVV10": 4.76, "optB88-vdW": 4.85, "BEEF-vdW": 4.79}, "tilt_of_each_tail_degrees": [35], "thickness_Å": 11.6, "gauche_bonds_within_the_cell's_tails": 0, "each_molecule's_bonds_to_the_face_Å": ["O–Mo 2.18, O–Mo 2.24, O–Mo 2.38"], "packings_relaxed_with_the_potential": 238, "DFT's_other_packings_above_it_eV_per_molecule": [0.07, 0.16, 0.18]}, {"molecules_per_nm²": 4.09, "area_per_molecule_Å²": 24.5, "molecules_in_the_cell": 2, "k_points": "4×9", "energy_of_the_equation_per_molecule_eV": {"rev-vdW-DF2": -3.33, "r²SCAN+rVV10": -3.57, "optB88-vdW": -3.69, "BEEF-vdW": -2.72}, "energy_per_area_in_rev-vdW-DF2_eV_per_nm²": -13.6, "change_of_work_function_eV": {"rev-vdW-DF2": -2.41, "r²SCAN+rVV10": -2.5, "optB88-vdW": -2.39, "BEEF-vdW": -2.27}, "work_function_of_the_clean_slab_eV": {"rev-vdW-DF2": 4.83, "r²SCAN+rVV10": 4.77, "optB88-vdW": 4.86, "BEEF-vdW": 4.8}, "tilt_of_each_tail_degrees": [40, 45], "thickness_Å": 10.7, "gauche_bonds_within_the_cell's_tails": 0, "each_molecule's_bonds_to_the_face_Å": ["O–Mo 2.24, O–Mo 2.27, O–Mo 2.29, O–Mo 2.32", "O–Mo 2.24, O–Mo 2.26, O–Mo 2.48"], "packings_relaxed_with_the_potential": 238, "DFT's_other_packings_above_it_eV_per_molecule": [0.05, 0.05, 0.07, 0.13]}, {"molecules_per_nm²": 3.58, "area_per_molecule_Å²": 28.0, "molecules_in_the_cell": 1, "k_points": "8×8", "energy_of_the_equation_per_molecule_eV": {"rev-vdW-DF2": -3.27, "r²SCAN+rVV10": -3.45, "optB88-vdW": -3.62, "BEEF-vdW": -2.8}, "energy_per_area_in_rev-vdW-DF2_eV_per_nm²": -11.7, "change_of_work_function_eV": {"rev-vdW-DF2": -1.8, "r²SCAN+rVV10": -1.9, "optB88-vdW": -1.78, "BEEF-vdW": -1.68}, "work_function_of_the_clean_slab_eV": {"rev-vdW-DF2": 4.86, "r²SCAN+rVV10": 4.76, "optB88-vdW": 4.85, "BEEF-vdW": 4.79}, "tilt_of_each_tail_degrees": [47], "thickness_Å": 10.2, "gauche_bonds_within_the_cell's_tails": 0, "each_molecule's_bonds_to_the_face_Å": ["O–Mo 2.18, O–Mo 2.26, O–Mo 2.27"], "packings_relaxed_with_the_potential": 237, "DFT's_other_packings_above_it_eV_per_molecule": [0.0, 0.0, 0.11]}], "between_the_densities": {"molecules_per_nm²_with_the_lowest_energy_per_molecule": {"rev-vdW-DF2": 4.77, "r²SCAN+rVV10": 4.77, "optB88-vdW": 4.77, "BEEF-vdW": 3.58}, "one_density_is_within_0.05_eV_of_the_lowest_in_every_method": true, "energy_of_each_added_molecule_eV": {"from 3.58 to 4.09 per nm²": {"rev-vdW-DF2": -3.8, "r²SCAN+rVV10": -4.4, "optB88-vdW": -4.2, "BEEF-vdW": -2.1}, "from 4.09 to 4.77 per nm²": {"rev-vdW-DF2": -4.0, "r²SCAN+rVV10": -4.4, "optB88-vdW": -4.5, "BEEF-vdW": -3.1}}, "note": "An added molecule's energy is a small difference between two layers, which magnifies their errors several times."}, "structure_of_one_layer": {"molecules_per_nm²": 4.77, "cell_Å": [[0.908, 5.134, 0.0], [-3.63, 2.567, 0.0], [0.0, 0.0, 42.0]], "atoms_Å": ["Mo -2.72 3.85 1.00 held", "Mo -1.82 5.13 3.22 held", "Mo -1.82 1.28 5.45", "Mo -0.91 2.57 7.60", "Mo 0.00 3.85 1.00 held", "Mo 0.00 0.00 3.22 held", "Mo -2.72 3.85 5.46", "Mo -1.82 5.13 7.60", "Mo -1.82 1.28 1.00 held", "Mo -0.91 2.57 3.22 held", "Mo 0.00 3.85 5.44", "Mo 0.01 0.00 7.65", "O -7.21 5.31 9.82", "P -7.01 6.73 10.34", "O -8.03 7.74 9.84", "O -5.57 7.38 9.96", "C -6.98 6.66 12.14", "C -8.14 5.87 12.76", "C -7.97 5.69 14.27", "C -9.07 4.85 14.92", "C -8.83 4.60 16.41", "C -9.92 3.76 17.08", "C -9.65 3.48 18.56", "C -10.74 2.63 19.20", "H -4.85 6.65 10.04", "H -6.95 7.69 12.52", "H -6.02 6.19 12.42", "H -8.19 4.88 12.27", "H -9.11 6.36 12.53", "H -7.92 6.68 14.76", "H -6.99 5.21 14.46", "H -9.15 3.88 14.40", "H -10.05 5.35 14.78", "H -7.85 4.10 16.54", "H -8.73 5.57 16.94", "H -10.89 4.28 16.97", "H -10.02 2.80 16.54", "H -9.55 4.44 19.10", "H -8.67 2.97 18.66", "H -10.52 2.42 20.26", "H -10.86 1.67 18.68", "H -11.72 3.14 19.16"]}, "run_times": ["rev-vdW-DF2 relaxation of a molecule in VASP, with the learned potential PET-MAD-S choosing the steps, 4 runs (31 atoms): 406 to 775 s each on 32 vCPUs (AMD EPYC).", "single points of a molecule in VASP, in rev-vdW-DF2, optB88-vdW, BEEF-vdW (31 atoms): 419 s on 32 vCPUs (AMD EPYC).", "single points of a molecule in VASP, in r²SCAN+rVV10 (31 atoms): 472 s on 32 vCPUs (AMD EPYC).", "rev-vdW-DF2 relaxation of a molecule in VASP, with the learned potential PET-MAD-S choosing the steps (2 atoms): 160 s on 8 vCPUs (AMD EPYC).", "single points of a molecule in VASP, in rev-vdW-DF2, optB88-vdW, BEEF-vdW (2 atoms): 206 s on 8 vCPUs (AMD EPYC).", "single points of a molecule in VASP, in r²SCAN+rVV10 (2 atoms): 183 s on 8 vCPUs (AMD EPYC).", "search over packings with the learned potential PET-MAD-S and D3, 12 runs (24 to 46 atoms): 127 to 812 s each on 16 vCPUs (AMD EPYC, Intel Xeon).", "rev-vdW-DF2 relaxation in VASP, with the learned potential PET-MAD-S choosing the steps, 16 runs (12 to 46 atoms): 541 to 6,313 s each on 16 vCPUs (AMD EPYC).", "single points in VASP, in rev-vdW-DF2, optB88-vdW, BEEF-vdW, 8 runs (12 to 46 atoms): 2,585 to 5,576 s each on 16 vCPUs (AMD EPYC).", "single points in VASP, in r²SCAN+rVV10, 6 runs (12 to 88 atoms): 1,374 to 8,698 s each on 32 vCPUs (AMD EPYC, Intel Xeon).", "single points in VASP, in rev-vdW-DF2, with spin, 2 runs (42 to 46 atoms): 923 to 1,338 s each on 16 vCPUs (AMD EPYC).", "search over packings with the learned potential PET-MAD-S and D3, 6 runs (52 to 88 atoms): 404 to 815 s each on 32 vCPUs (AMD EPYC, Intel Xeon).", "rev-vdW-DF2 relaxation in VASP, with the learned potential PET-MAD-S choosing the steps, 5 runs (88 atoms): 1,614 to 6,110 s each on 32 vCPUs (AMD EPYC, Intel Xeon).", "single points in VASP, in rev-vdW-DF2, optB88-vdW, BEEF-vdW, 2 runs (88 atoms): 3,568 to 7,333 s each on 32 vCPUs (AMD EPYC, Intel Xeon).", "single points in VASP, in rev-vdW-DF2, with spin (88 atoms): 1,645 s on 32 vCPUs (AMD EPYC)."]}